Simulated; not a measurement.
{"formula": "Ru5AuAl6", "space_group": "Immm", "property": "Bader charges", "method": {"name": "r²SCAN, with Bader's analysis of the density", "program": "our DFT code", "known_error": "In our tests on over 100 crystals, our DFT code's and VASP's mean charges of an element differed by 0.01 e in the median, and by about 0.3 e at most, in perchlorates, where our DFT code's match a calculation with all the electrons."}, "notes": ["Sites are numbered by element in the order of the structure's list, and are given only where an element's atoms differ by 0.05 e or more.", "A Bader charge is not an oxidation state: in a salt it's usually smaller, and in an alloy it also counts how the atoms share the space.", "Our own script averages the atoms' charges, and gives any maximum of the density on a bond between two like atoms of a non-metal or metalloid to those atoms.", "Electrons between the atoms, as in an electride, count as an atom's unless the density has a maximum there.", "The values leave out spin–orbit coupling."], "values": {"mean_charges_e": {"Ru": -2.14, "Au": -1.65, "Al": 2.06}, "charges_of_unlike_sites_e": {"Ru1": -2.09, "Ru2": -1.89, "Ru3": -2.43}, "mean_basin_volumes_Å3": {"Ru": 22.0, "Au": 22.0, "Al": 5.1}}, "structure": {"cell": {"a": 4.242, "b": 6.04, "c": 12.679}, "sites": [["Ru", "2a", 0, 0, 0], ["Ru", "4i", 0, 0, 0.3428], ["Ru", "4j", 0.5, 0, 0.1691], ["Au", "2d", 0.5, 0, 0.5], ["Al", "4h", 0, 0.2727, 0.5], ["Al", "8l", 0, 0.238, 0.1739]], "relaxed_in": "r²SCAN", "starting_structure": "a guess, made by putting other elements into another crystal's structure, and relaxing or resizing it with learned potentials"}, "ground_state": {"method": "r²SCAN", "program": "our DFT code", "energy_above_hull_meV_per_atom": 0, "magnetic_order": "none"}, "run_times": {"this_property": ["Our DFT code, r²SCAN single point with Bader charges (12 atoms, 540 k-points): 42 s on 4 vCPUs (AMD EPYC)."]}}